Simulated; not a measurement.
{"material": "Im-3m Ta(110) on I4₁/amd LuVO₄(110)", "family": "metals on semiconductors and insulators", "design": {"substrate": "LuVO4", "film": "Ta", "fit": 1}, "method": "One abrupt interface between two stoichiometric slabs in vacuum, at 0 K, with the film strained to the substrate. Indices are on the axes of each space group's standard setting. Each crystal was relaxed beforehand in r²SCAN+rVV10 in VASP. The learned potential PET-MAD ranked its faces and endings, and with D3 chose the arrangement, and but for magnetic metals and some other magnets set the film's thinning and inner displacements and each slab's far face, which DFT holds as they are. r²SCAN+rVV10 in our DFT code (PAW, 480 eV, dipole correction) relaxed up to 6 Å on each side of the interface, and the same atoms of each slab alone, for up to three pairs of endings. The values are those of the pair with the highest work of separation less the cost of its two cuts, which is the potential's less what the bare slabs gain in DFT. Band edges are those of the unstrained bulk crystals in HSE06, plus any spin–orbit shift from r²SCAN in VASP, lined up by the atoms' potentials in each slab's middle, and followed to the interface along any field there.", "check_against_measurements": {"summary": "The barriers were compared with published measurements on 249 pairs, whatever face was measured and with a pair's two barriers related by its measured gap, and were 0.45 eV off for electrons and 0.53 for holes (root mean square), with the largest misses on wide gaps. Their differences between two substrates under one metal beat predicting none, though for electrons only narrowly without the gaps of over 5 eV, but those between two metals on one substrate didn't: they were 0.44 eV off against 0.38, though 70% of those measured at 0.2 eV or more had the right sign. The works were compared with those of 62 pairs, mostly from liquid drops on ceramics or glass and then raised by 28% (the median by which the solid metals' calculated surface energies exceed their liquids' measured surface tensions), and were 0.76 J/m² too high on average, most of all on nitrides, SiC and diamond, and their differences were worse than predicting none (1.04 against 0.54 J/m²). The dipole is unchecked. Where two metals' barriers were calculated to differ by 0.65 eV or more, the measured difference was typically a third of that, so a ranking of metals is the calculation's, and may not hold in real contacts. The 25 electron barriers that were calculated at 0.6 eV or less, with 1.5 eV or more for holes, were 0.5 eV too low on average. About a fifth of the library was added after this comparison: most of its magnets, ordered alloys and semimetals, every crystal of over 24 atoms, and those with Pr, Nd or a noble gas. Eleven electron barriers with those metals, seven of them Cr's, were then 0.77 eV off, or 0.43 without Cr on BN, which was 2.2 eV too low. Three more were stopped unfinished.", "properties": {"electron barrier": {"bar": "missed, with an error in a change of substrate of 0.63 eV, against a bar of 0.40 and 1.31 for predicting no change", "least_change_taken_as_resolved": "0.65 eV"}, "hole barrier": {"bar": "missed, with an error in a change of substrate of 0.80 eV, against a bar of 0.40 and 1.71 for predicting no change", "least_change_taken_as_resolved": "0.8 eV"}}, "failed": {"a barrier's change between two metals on one substrate": "an error of 0.44 eV, against a bar of 0.40 and 0.38 for predicting no change", "work of separation": "an error in a change of 1.04 J/m², against a bar of 0.45 and 0.54 for predicting no change"}}, "known_limit": "Against measurements of liquid metals on crystals with a gap, this method's works of separation did worse than predicting no change. They are those of ideal, clean faces, and can be many times the measured ones, above all on diamond, SiC and nitrides. Where our DFT code holds a lanthanide's 4f shell in the core, it uses pslibrary's PAW files with an added f projector. That projector was set by agreement with VASP, so a repeat in VASP isn't wholly independent.", "warnings": ["The 4f electrons of Lu are held in the core, as for a trivalent atom, by pslibrary's PAW files with an added f projector that was set by agreement with VASP.", "Nothing tests how far the two crystals would react in time, or whether this interface could be grown. Other faces, endings or oxygen contents can give very different values."], "caution": "Some of these results are doubtful; see the notes after them.", "substrate": {"formula": "LuVO4", "space_group": "I4_1/amd", "lattice_lengths_A": [6.945, 6.945, 6.195], "face": "(110)", "cells_in_the_ending": 1, "outer_planes_before_relaxing": "O₂, LuV at 0.9 Å, O₂ at 1.9 Å, O₂ at 2.5 Å", "on_the_relaxed_bare_face": "each element's outermost atom lies at a depth of 0.0 Å for O, 0.9 Å for V and 1.1 Å for Lu", "hse06_gap_eV": 4.42, "r2scan_rvv10_gap_without_spin_orbit_coupling_eV": 3.26, "spin_orbit_coupling_included": true, "bare_ionisation_energy_eV": 8.89, "bare_electron_affinity_eV": 4.47}, "film": {"formula": "Ta", "space_group": "Im-3m", "lattice_lengths_A": [3.294, 3.294, 3.294], "face": "(110)", "cells_in_the_ending": 1, "outer_planes_before_relaxing": "Ta, Ta at 2.3 Å", "note": "The lattice lengths are the unstrained crystal's, and the bare levels the strained film's.", "bare_work_function_eV": 4.95}, "fit": "8 cells of Ta(110) on 2 of LuVO₄(110), with [1-1-1] along [1-1-1], in 60.8 Å² and 136 atoms; the film is strained by +1.9% and −2.7% in the plane and +0.5% along its normal", "values": {"electron_barrier_eV": 0.55, "hole_barrier_eV": 3.87, "work_of_separation_J_per_m2": 2.23, "shortest_distance_across_A": 1.97, "interface_dipole_eV": -0.06}, "standard_errors": {"electron_barrier_eV": 0.2, "hole_barrier_eV": 0.2, "interface_dipole_eV": 0.2}, "definitions": {"electron_barrier_eV": "The substrate's conduction edge less the Fermi level.", "hole_barrier_eV": "The Fermi level less the substrate's valence edge.", "work_of_separation_J_per_m2": "The energy to part the interface into two relaxed slabs, with the film still strained.", "shortest_distance_across_A": "The shortest distance between an atom of the substrate and one of the film.", "interface_dipole_eV": "How far joining raises the film's levels against the substrate's, from where a common vacuum level puts them.", "standard_errors": "Rough allowances for tied endings, a field in a slab, charge in r²SCAN's bands or a semimetal's gap on the k-mesh. They aren't statistical, and leave out the method's own error."}, "search": ["the learned potential PET-MAD, with D3's dispersion, relaxed 32 placings, and has a work of separation of 2.29 J/m² for this one", "LuVO₄ ends, before relaxing and in one cell of its face, in O₂, LuV at 0.9 Å, O₂ at 1.9 Å, O₂ at 2.5 Å"], "other_endings": [], "bonding": "shortest distance across 1.97 Å (Ta–O, the film's atom first); contacts within 1.17 times their covalent radii and 0.7 Å of both atoms' shortest: Ta–O 11.5 per nm² at 1.97–2.42 Å, Ta–Lu 3.3 per nm² at 3.47–3.59 Å", "structure": {"cell_A": [[5.806, 0.0, 0.0], [0.803, 10.479, 0.0], [0.0, 0.0, 44.8]], "symbols": "O O Lu V O O O O Lu V O O O O Lu V O O O O Lu V O O O O Lu V O O O O Lu V O O O O Lu V O O O O Lu V O O O O Lu V O O O O Lu V O O O O Lu V O O O O Lu V O O O O Lu V O O O O Lu V O O O O Lu V O O O O Lu V O O Ta Ta Ta Ta Ta Ta Ta Ta Ta Ta Ta Ta Ta Ta Ta Ta Ta Ta Ta Ta Ta Ta Ta Ta Ta Ta Ta Ta Ta Ta Ta Ta Ta Ta Ta Ta Ta Ta Ta Ta", "substrate_atoms": 96, "positions_from_the_learned_potential_A": [[4.49, 1.16, 7.28], [4.63, 4.08, 7.27], [2.9, 0.0, 8.39], [4.56, 2.62, 8.13], [3.13, 2.28, 9.1], [5.97, 2.97, 9.1], [1.38, 0.42, 9.85], [1.92, 4.82, 9.85], [1.65, 2.62, 10.7], [0.8, 10.48, 10.76], [5.61, 1.4, 11.68], [3.51, 3.83, 11.67], [0.6, 3.83, 12.3], [2.7, 1.41, 12.3], [4.56, 2.62, 13.23], [2.9, -0.0, 13.23], [4.84, 4.81, 14.16], [4.27, 0.43, 14.16], [3.02, 3.05, 14.76], [0.28, 2.19, 14.76], [0.0, 0.0, 15.69], [1.65, 2.62, 15.69], [1.45, 4.04, 16.61], [1.85, 1.2, 16.61], [4.75, 1.2, 17.21], [4.36, 4.04, 17.21], [2.9, 0.0, 18.14], [4.56, 2.62, 18.14], [3.19, 2.19, 19.07], [5.92, 3.05, 19.07], [1.37, 0.43, 19.67], [1.94, 4.81, 19.67], [1.65, 2.62, 20.6], [0.0, 0.0, 20.6], [5.61, 1.4, 21.55], [3.51, 3.83, 21.54], [0.62, 3.82, 22.16], [2.7, 1.42, 22.17], [4.58, 2.62, 23.1], [3.71, 10.48, 23.07], [4.81, 4.8, 23.92], [4.23, 0.47, 24.04], [3.21, 3.0, 24.87], [0.37, 2.12, 24.71], [0.81, 10.48, 25.4], [1.73, 2.57, 25.68], [1.39, 4.26, 26.24], [1.84, 0.91, 26.61], [1.99, 6.4, 7.28], [2.12, 9.32, 7.27], [6.21, 5.24, 8.39], [2.05, 7.86, 8.13], [0.63, 7.52, 9.1], [3.47, 8.21, 9.1], [4.69, 5.66, 9.85], [5.23, 10.06, 9.85], [4.96, 7.86, 10.7], [3.31, 5.24, 10.76], [3.11, 6.64, 11.68], [1.01, 9.07, 11.67], [3.91, 9.07, 12.3], [6.01, 6.65, 12.3], [2.05, 7.86, 13.23], [6.21, 5.24, 13.23], [2.34, 10.05, 14.16], [1.77, 5.67, 14.16], [6.32, 8.29, 14.76], [3.59, 7.43, 14.76], [3.3, 5.24, 15.69], [4.96, 7.86, 15.69], [4.76, 9.28, 16.61], [5.16, 6.44, 16.61], [2.25, 6.44, 17.21], [1.85, 9.28, 17.21], [0.4, 5.24, 18.14], [2.05, 7.86, 18.14], [0.69, 7.43, 19.07], [3.42, 8.29, 19.07], [4.67, 5.67, 19.67], [5.24, 10.05, 19.67], [4.96, 7.86, 20.6], [3.3, 5.24, 20.6], [3.1, 6.64, 21.55], [1.02, 9.08, 21.54], [3.93, 9.04, 22.2], [6.0, 6.67, 22.16], [2.02, 7.86, 23.12], [6.21, 5.24, 23.04], [2.35, 10.02, 23.99], [1.78, 5.69, 23.95], [6.21, 8.38, 24.76], [3.37, 7.5, 24.93], [3.3, 5.24, 25.42], [4.85, 7.92, 25.76], [4.82, 9.63, 26.76], [5.23, 6.2, 26.2], [1.45, 3.79, 37.53], [0.45, 5.09, 35.31], [1.44, 3.78, 32.94], [0.45, 5.1, 30.6], [1.48, 3.87, 28.17], [2.37, 6.41, 37.53], [1.38, 7.71, 35.31], [2.37, 6.4, 32.94], [1.36, 7.72, 30.63], [2.37, 6.49, 28.49], [3.3, 9.03, 37.53], [2.31, 10.33, 35.31], [3.29, 9.02, 32.94], [2.32, 10.32, 30.55], [3.27, 9.02, 28.24], [3.42, 1.17, 37.53], [2.43, 2.47, 35.31], [3.42, 1.16, 32.94], [2.46, 2.44, 30.54], [3.46, 1.07, 28.07], [4.35, 3.79, 37.53], [3.36, 5.09, 35.31], [4.34, 3.78, 32.94], [3.35, 5.08, 30.61], [4.33, 3.69, 28.46], [5.28, 6.41, 37.53], [4.28, 7.71, 35.31], [5.27, 6.4, 32.94], [4.27, 7.73, 30.58], [5.21, 6.39, 28.14], [6.2, 9.03, 37.53], [5.21, 10.33, 35.31], [6.2, 9.02, 32.94], [5.2, 10.36, 30.54], [6.16, 9.02, 28.33], [0.52, 1.17, 37.53], [5.33, 2.47, 35.31], [0.51, 1.16, 32.94], [5.35, 2.47, 30.61], [0.62, 1.25, 28.29]], "relaxed_positions_A": [[4.49, 1.16, 7.28], [4.63, 4.08, 7.27], [2.9, 0.0, 8.39], [4.56, 2.62, 8.13], [3.13, 2.28, 9.1], [5.97, 2.97, 9.1], [1.38, 0.42, 9.85], [1.92, 4.82, 9.85], [1.65, 2.62, 10.7], [0.8, 10.48, 10.76], [5.61, 1.4, 11.68], [3.51, 3.83, 11.67], [0.6, 3.83, 12.3], [2.7, 1.41, 12.3], [4.56, 2.62, 13.23], [2.9, 0.0, 13.23], [4.84, 4.81, 14.16], [4.27, 0.43, 14.16], [3.02, 3.05, 14.76], [0.28, 2.19, 14.76], [0.0, 0.0, 15.69], [1.65, 2.62, 15.69], [1.45, 4.04, 16.61], [1.85, 1.2, 16.61], [4.75, 1.2, 17.21], [4.36, 4.04, 17.21], [2.9, 0.0, 18.14], [4.56, 2.62, 18.14], [3.19, 2.19, 19.07], [5.92, 3.05, 19.07], [1.37, 0.43, 19.67], [1.94, 4.81, 19.67], [1.65, 2.62, 20.6], [0.0, 0.0, 20.6], [5.62, 1.41, 21.54], [3.51, 3.82, 21.52], [0.63, 3.81, 22.12], [2.71, 1.43, 22.12], [4.59, 2.61, 23.1], [3.7, 10.48, 23.02], [4.82, 4.77, 23.87], [4.23, 0.46, 23.98], [3.18, 3.02, 24.76], [0.34, 2.11, 24.68], [0.8, 10.48, 25.36], [1.74, 2.59, 25.63], [1.44, 4.29, 26.16], [1.83, 0.91, 26.54], [1.99, 6.4, 7.28], [2.12, 9.32, 7.27], [6.21, 5.24, 8.39], [2.05, 7.86, 8.13], [0.63, 7.52, 9.1], [3.47, 8.21, 9.1], [4.69, 5.66, 9.85], [5.23, 10.06, 9.85], [4.96, 7.86, 10.7], [3.31, 5.24, 10.76], [3.11, 6.64, 11.68], [1.01, 9.07, 11.67], [3.91, 9.07, 12.3], [6.01, 6.65, 12.3], [2.05, 7.86, 13.23], [6.21, 5.24, 13.23], [2.34, 10.05, 14.16], [1.77, 5.67, 14.16], [6.32, 8.29, 14.76], [3.59, 7.43, 14.76], [3.3, 5.24, 15.69], [4.96, 7.86, 15.69], [4.76, 9.28, 16.61], [5.16, 6.44, 16.61], [2.25, 6.44, 17.21], [1.85, 9.28, 17.21], [0.4, 5.24, 18.14], [2.05, 7.86, 18.14], [0.69, 7.43, 19.07], [3.42, 8.29, 19.07], [4.67, 5.67, 19.67], [5.24, 10.05, 19.67], [4.96, 7.86, 20.6], [3.3, 5.24, 20.6], [3.1, 6.65, 21.53], [1.0, 9.07, 21.53], [3.91, 9.04, 22.14], [5.99, 6.68, 22.12], [2.01, 7.87, 23.12], [6.21, 5.24, 23.0], [2.34, 10.03, 23.94], [1.77, 5.73, 23.9], [6.24, 8.41, 24.72], [3.41, 7.5, 24.81], [3.31, 5.24, 25.32], [4.86, 7.9, 25.69], [4.8, 9.61, 26.69], [5.2, 6.18, 26.1], [1.47, 3.78, 37.45], [0.48, 5.09, 35.23], [1.46, 3.77, 32.86], [0.46, 5.08, 30.53], [1.51, 3.86, 28.1], [2.4, 6.4, 37.45], [1.4, 7.71, 35.23], [2.39, 6.39, 32.86], [1.38, 7.73, 30.56], [2.36, 6.45, 28.43], [3.32, 9.02, 37.45], [2.33, 10.33, 35.23], [3.32, 9.01, 32.86], [2.32, 10.32, 30.49], [3.25, 8.95, 28.15], [3.45, 1.16, 37.45], [2.45, 2.47, 35.23], [3.44, 1.15, 32.86], [2.47, 2.44, 30.48], [3.44, 1.08, 28.01], [4.37, 3.78, 37.45], [3.38, 5.09, 35.23], [4.37, 3.77, 32.86], [3.37, 5.07, 30.56], [4.36, 3.67, 28.37], [5.3, 6.4, 37.45], [4.31, 7.71, 35.23], [5.29, 6.39, 32.86], [4.28, 7.71, 30.51], [5.19, 6.36, 28.06], [6.23, 9.02, 37.45], [5.23, 10.33, 35.23], [6.22, 9.01, 32.86], [5.23, 10.35, 30.49], [6.15, 9.02, 28.27], [0.54, 1.16, 37.45], [5.36, 2.47, 35.23], [0.54, 1.15, 32.86], [5.37, 2.45, 30.55], [0.59, 1.23, 28.23]], "largest_force_eV_per_A": 0.048}, "notes_on_the_results": {"warnings": ["The Fermi level has reached r²SCAN's own conduction band, whose carriers hold it back, so the barriers are less sure. The edges are read just behind the relaxed atoms."]}, "run_times": ["structure search with the learned potential PET-MAD and D3 (136 atoms): 272 s on 16 vCPUs (AMD EPYC).", "r²SCAN+rVV10 potentials and edges of a bulk crystal in our DFT code (12 atoms): 6 s on 16 vCPUs (AMD EPYC).", "HSE06 band edges of a bulk crystal in our DFT code (12 atoms): 53 s on 16 vCPUs (AMD EPYC).", "r²SCAN+rVV10 relaxation of a slab in our DFT code, 2 runs (96 to 136 atoms): 372 to 1,765 s each on 16 vCPUs (AMD EPYC).", "r²SCAN+rVV10 single point of a slab in our DFT code, 2 runs (96 to 136 atoms): 682 to 3,065 s each on 16 vCPUs (AMD EPYC, Intel Xeon).", "r²SCAN+rVV10 relaxation of a slab in our DFT code (40 atoms): 63 s on 16 vCPUs (AMD EPYC).", "r²SCAN+rVV10 single point of a slab in our DFT code (40 atoms): 34 s on 16 vCPUs (AMD EPYC)."]}